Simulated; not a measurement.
{"series": "Guests on Zn's site in MgZnSe2 (P-4m2)", "what_changes": "the guest", "about": "These values are gathered from the members' own records, and the series may have further members that aren't given here. A pair of members is compared in the methods that have both. The methods disagree on it if two put it in opposite orders, each by more than any stated margin, and it's otherwise too close to tell if one is within that margin. Signs are counted likewise. A percentage is null where the mean size is within the margin. Agreement between methods doesn't show that they're right.", "quantities": [{"quantity": "the donor level, at which it stops being positive, in eV below the conduction-band bottom", "methods_and_checks": ["Each member is one guest atom in a supercell at one k-point, corrected for the cell's size, and usually by a larger cell in r²SCAN, which in narrow gaps has four. With VASP its structures were searched for in PBEsol and relaxed in r²SCAN, with rVV10 where that is named. The hybrids HSE06 and DD-RSH-CAM, in our DFT code, start mainly from those and from each other's, and r²SCAN's levels are set against HSE06's band edges, so the three aren't independent. Spin–orbit coupling is left out. Where an element has several sites, members may be on different ones. A value that isn't settled is left out, and the members' own records have further doubts. On 104 measured levels r²SCAN was 14% of the gap off on average, which passed our mark. It missed on 3d metals on a site and in Ge. On 105 measured levels HSE06 was 13% of the gap off on average, which passed our mark. It missed on 3d metals on a site, on interstitials and in Ge. On 98 measured levels DD-RSH-CAM was 16% of the gap off on average, which passed our mark. It missed on 3d metals on a site, on interstitials, in Ge, on single acceptors, on interstitial hydrogen and on 3d metals. The tests of the method as it's run here weren't blind: the calculation, and our rules for which values count, were refined after results on those cases had been seen, though nothing was fitted to them. In earlier blind tests against measurement, all three passed our mark on hydrogen and missed it on single donors, and r²SCAN passed it on 3d metals and missed it on single acceptors. A level in the gap is never negative, so the tally of signs says nothing here."], "members": [{"member": "Li", "note": "It is (+1/−1) in DD-RSH-CAM. None is counted, though there may be one, in r²SCAN+rVV10. It isn't settled in HSE06.", "DD-RSH-CAM": 3.01}, {"member": "Be", "note": "It is (+2/0) in DD-RSH-CAM. None was found in r²SCAN+rVV10 and HSE06.", "DD-RSH-CAM": 3.52}, {"member": "B", "note": "It is (+1/−1) in r²SCAN+rVV10 and DD-RSH-CAM. It isn't settled in HSE06.", "r²SCAN+rVV10": 0.18, "DD-RSH-CAM": 0.37}, {"member": "C", "r²SCAN+rVV10": 1.55, "HSE06": 1.18, "DD-RSH-CAM": 1.53}, {"member": "Na", "note": "It is (+1/−1) in DD-RSH-CAM. None is counted, though there may be one, in r²SCAN+rVV10. It isn't settled in HSE06.", "DD-RSH-CAM": 3.07}, {"member": "Al", "note": "A hydrogen-like model gives it in each method.", "r²SCAN+rVV10": 0.04, "HSE06": 0.04, "DD-RSH-CAM": 0.04}, {"member": "Si", "note": "It is (+2/0) in each method.", "r²SCAN+rVV10": 1.08, "HSE06": 1.0, "DD-RSH-CAM": 1.34}, {"member": "P", "r²SCAN+rVV10": 1.26, "HSE06": 1.19, "DD-RSH-CAM": 1.58}, {"member": "K", "note": "None is counted, though there may be one, in r²SCAN+rVV10.", "HSE06": 2.49, "DD-RSH-CAM": 2.9}, {"member": "Ca", "note": "It is (+2/0) in DD-RSH-CAM. None was found in r²SCAN+rVV10 and HSE06.", "DD-RSH-CAM": 3.53}, {"member": "Sc", "note": "It rests on a trapped carrier's orbital in r²SCAN+rVV10.", "r²SCAN+rVV10": 0.54, "HSE06": 0.16, "DD-RSH-CAM": 0.48}, {"member": "Ti", "r²SCAN+rVV10": 1.08, "HSE06": 1.2, "DD-RSH-CAM": 1.81}, {"member": "V", "r²SCAN+rVV10": 1.25, "HSE06": 1.42, "DD-RSH-CAM": 2.15}, {"member": "Cr", "r²SCAN+rVV10": 1.86, "HSE06": 2.19, "DD-RSH-CAM": 3.1}, {"member": "Mn", "note": "None was found in HSE06. It isn't settled in DD-RSH-CAM. It has no larger supercell.", "r²SCAN+rVV10": 2.76}, {"member": "Fe", "r²SCAN+rVV10": 1.89, "HSE06": 2.35, "DD-RSH-CAM": 2.84}, {"member": "Co", "note": "None was found in HSE06 and DD-RSH-CAM.", "r²SCAN+rVV10": 2.72}, {"member": "Ni", "note": "None was found in HSE06 and DD-RSH-CAM.", "r²SCAN+rVV10": 2.52}, {"member": "Cu", "note": "It isn't settled in DD-RSH-CAM.", "r²SCAN+rVV10": 2.57, "HSE06": 2.91}, {"member": "Ga", "note": "It is (+1/−1) in DD-RSH-CAM. It isn't settled in r²SCAN+rVV10 and HSE06.", "DD-RSH-CAM": 0.42}, {"member": "Ge", "r²SCAN+rVV10": 1.52, "HSE06": 1.46, "DD-RSH-CAM": 1.76}, {"member": "As", "r²SCAN+rVV10": 1.1, "HSE06": 1.05, "DD-RSH-CAM": 1.45}, {"member": "Sr", "note": "It is (+2/0) in DD-RSH-CAM. It rests on a trapped carrier's orbital in r²SCAN+rVV10. None was found in HSE06.", "r²SCAN+rVV10": 2.84, "DD-RSH-CAM": 3.41}, {"member": "Y", "note": "It is (+1/−1) in DD-RSH-CAM. A hydrogen-like model gives it in r²SCAN+rVV10 and HSE06.", "r²SCAN+rVV10": 0.04, "HSE06": 0.04, "DD-RSH-CAM": 0.17}, {"member": "Zr", "r²SCAN+rVV10": 0.35, "HSE06": 0.31, "DD-RSH-CAM": 0.74}, {"member": "Nb", "r²SCAN+rVV10": 0.47, "HSE06": 0.49, "DD-RSH-CAM": 0.91}, {"member": "Mo", "r²SCAN+rVV10": 1.19, "HSE06": 1.3, "DD-RSH-CAM": 1.8}, {"member": "Ru", "r²SCAN+rVV10": 1.85, "HSE06": 2.03, "DD-RSH-CAM": 2.7}, {"member": "Rh", "r²SCAN+rVV10": 2.23, "HSE06": 2.42, "DD-RSH-CAM": 3.27}, {"member": "Pd", "r²SCAN+rVV10": 2.32, "HSE06": 2.51, "DD-RSH-CAM": 3.13}, {"member": "Ag", "note": "None is counted, though there may be one, in r²SCAN+rVV10 and HSE06.", "DD-RSH-CAM": 3.47}, {"member": "Cd", "note": "It is (+2/0) in DD-RSH-CAM. None was found in r²SCAN+rVV10 and HSE06.", "DD-RSH-CAM": 3.68}, {"member": "In", "note": "It isn't settled in r²SCAN+rVV10 and HSE06.", "DD-RSH-CAM": 0.35}, {"member": "Sn", "r²SCAN+rVV10": 1.35, "HSE06": 1.31, "DD-RSH-CAM": 1.62}, {"member": "Sb", "r²SCAN+rVV10": 0.94, "HSE06": 0.9, "DD-RSH-CAM": 1.3}, {"member": "Ba", "note": "It rests on a trapped carrier's orbital in r²SCAN+rVV10. It isn't settled in HSE06 and DD-RSH-CAM.", "r²SCAN+rVV10": 2.62}, {"member": "Ce", "note": "It isn't settled in HSE06.", "r²SCAN+rVV10": 0.13, "DD-RSH-CAM": 0.2}, {"member": "Gd", "note": "It is (+1/−1) in DD-RSH-CAM. A hydrogen-like model gives it in r²SCAN+rVV10 and HSE06. Its 4f electrons are held in the core.", "r²SCAN+rVV10": 0.04, "HSE06": 0.04, "DD-RSH-CAM": 0.15}, {"member": "Er", "note": "It is (+1/−1) in DD-RSH-CAM. A hydrogen-like model gives it in r²SCAN+rVV10 and HSE06. Its 4f electrons are held in the core.", "r²SCAN+rVV10": 0.04, "HSE06": 0.04, "DD-RSH-CAM": 0.15}, {"member": "Hf", "r²SCAN+rVV10": 0.33, "HSE06": 0.18, "DD-RSH-CAM": 0.36}, {"member": "Ta", "r²SCAN+rVV10": 0.19, "HSE06": 0.2, "DD-RSH-CAM": 0.59}, {"member": "W", "r²SCAN+rVV10": 0.81, "HSE06": 0.87, "DD-RSH-CAM": 1.32}, {"member": "Re", "note": "It rests on a trapped carrier's orbital in r²SCAN+rVV10.", "r²SCAN+rVV10": 0.98, "HSE06": 1.53, "DD-RSH-CAM": 2.26}, {"member": "Ir", "r²SCAN+rVV10": 1.88, "HSE06": 1.97, "DD-RSH-CAM": 2.65}, {"member": "Pt", "r²SCAN+rVV10": 2.14, "HSE06": 2.26, "DD-RSH-CAM": 2.77}, {"member": "Au", "r²SCAN+rVV10": 2.51, "HSE06": 2.65, "DD-RSH-CAM": 3.13}, {"member": "Pb", "r²SCAN+rVV10": 1.91, "HSE06": 1.88, "DD-RSH-CAM": 2.22}, {"member": "Bi", "note": "It rests on a trapped carrier's orbital in r²SCAN+rVV10.", "r²SCAN+rVV10": 0.98, "HSE06": 0.71, "DD-RSH-CAM": 1.1}], "agreement": {"margin": 0.05, "all methods": {"on_each_member's_sign": {"agree": 32, "disagree": 0, "too_close_to_tell": 4}, "on_each_pair's_order": {"agree": 548, "disagree": 32, "too_close_to_tell": 43}}, "r²SCAN+rVV10 against DD-RSH-CAM": {"on_each_member's_sign": {"agree": 30, "disagree": 0, "too_close_to_tell": 4}, "on_each_pair's_order": {"agree": 490, "disagree": 29, "too_close_to_tell": 42}, "mean_difference": -0.457, "mean_absolute_difference_as_percent_of_the_mean_size": 28.8, "mean_absolute_difference_in_changes_between_members_as_percent_of_their_mean_size": 33.7}, "HSE06 against DD-RSH-CAM": {"on_each_member's_sign": {"agree": 28, "disagree": 0, "too_close_to_tell": 4}, "on_each_pair's_order": {"agree": 461, "disagree": 7, "too_close_to_tell": 28}, "mean_difference": -0.436, "mean_absolute_difference_as_percent_of_the_mean_size": 26.2, "mean_absolute_difference_in_changes_between_members_as_percent_of_their_mean_size": 20.3}}}, {"quantity": "the acceptor level, at which it turns negative, in eV above the valence-band top", "methods_and_checks": ["Each member is one guest atom in a supercell at one k-point, corrected for the cell's size, and usually by a larger cell in r²SCAN, which in narrow gaps has four. With VASP its structures were searched for in PBEsol and relaxed in r²SCAN, with rVV10 where that is named. The hybrids HSE06 and DD-RSH-CAM, in our DFT code, start mainly from those and from each other's, and r²SCAN's levels are set against HSE06's band edges, so the three aren't independent. Spin–orbit coupling is left out. Where an element has several sites, members may be on different ones. A value that isn't settled is left out, and the members' own records have further doubts. On 104 measured levels r²SCAN was 14% of the gap off on average, which passed our mark. It missed on 3d metals on a site and in Ge. On 105 measured levels HSE06 was 13% of the gap off on average, which passed our mark. It missed on 3d metals on a site, on interstitials and in Ge. On 98 measured levels DD-RSH-CAM was 16% of the gap off on average, which passed our mark. It missed on 3d metals on a site, on interstitials, in Ge, on single acceptors, on interstitial hydrogen and on 3d metals. The tests of the method as it's run here weren't blind: the calculation, and our rules for which values count, were refined after results on those cases had been seen, though nothing was fitted to them. In earlier blind tests against measurement, all three passed our mark on hydrogen and missed it on single donors, and r²SCAN passed it on 3d metals and missed it on single acceptors. A level in the gap is never negative, so the tally of signs says nothing here."], "members": [{"member": "Li", "note": "It is (+1/−1) in DD-RSH-CAM. It rests on a trapped carrier's orbital in r²SCAN+rVV10. It isn't settled in HSE06.", "r²SCAN+rVV10": 0.53, "DD-RSH-CAM": 0.74}, {"member": "Be", "note": "None was found in r²SCAN+rVV10 and HSE06. None is counted, though there may be one, in DD-RSH-CAM."}, {"member": "B", "note": "It is (+1/−1) in r²SCAN+rVV10 and DD-RSH-CAM. It isn't settled in HSE06.", "r²SCAN+rVV10": 2.76, "DD-RSH-CAM": 3.38}, {"member": "C", "r²SCAN+rVV10": 2.14, "HSE06": 2.12, "DD-RSH-CAM": 2.56}, {"member": "Na", "note": "It is (+1/−1) in DD-RSH-CAM. It rests on a trapped carrier's orbital in r²SCAN+rVV10. It isn't settled in HSE06.", "r²SCAN+rVV10": 0.67, "DD-RSH-CAM": 0.68}, {"member": "Al", "note": "None was found in each method."}, {"member": "Si", "note": "None was found in DD-RSH-CAM. None is counted, though there may be one, in r²SCAN+rVV10 and HSE06."}, {"member": "P", "r²SCAN+rVV10": 2.33, "HSE06": 2.29, "DD-RSH-CAM": 2.76}, {"member": "K", "note": "It rests on a trapped carrier's orbital in r²SCAN+rVV10.", "r²SCAN+rVV10": 0.92, "HSE06": 0.49, "DD-RSH-CAM": 0.87}, {"member": "Ca", "note": "None was found in r²SCAN+rVV10 and HSE06. None is counted, though there may be one, in DD-RSH-CAM."}, {"member": "Sc", "note": "None is counted, though there may be one, in each method."}, {"member": "Ti", "note": "None was found in each method."}, {"member": "V", "note": "None was found in each method."}, {"member": "Cr", "r²SCAN+rVV10": 2.34, "HSE06": 2.48, "DD-RSH-CAM": 3.28}, {"member": "Mn", "note": "None was found in r²SCAN+rVV10 and HSE06. It isn't settled in DD-RSH-CAM. It has no larger supercell."}, {"member": "Fe", "note": "None was found in each method."}, {"member": "Co", "note": "None was found in DD-RSH-CAM.", "r²SCAN+rVV10": 2.67, "HSE06": 2.9}, {"member": "Ni", "note": "None was found in DD-RSH-CAM.", "r²SCAN+rVV10": 2.29, "HSE06": 2.24}, {"member": "Cu", "note": "It isn't settled in DD-RSH-CAM.", "r²SCAN+rVV10": 1.14, "HSE06": 1.01}, {"member": "Ga", "note": "It is (+1/−1) in DD-RSH-CAM. None is counted, though there may be one, in r²SCAN+rVV10. It isn't settled in HSE06.", "DD-RSH-CAM": 3.33}, {"member": "Ge", "note": "None was found in each method."}, {"member": "As", "r²SCAN+rVV10": 2.37, "HSE06": 2.35, "DD-RSH-CAM": 2.8}, {"member": "Sr", "note": "None was found in each method."}, {"member": "Y", "note": "It is (+1/−1) in DD-RSH-CAM. None was found in r²SCAN+rVV10 and HSE06.", "DD-RSH-CAM": 3.58}, {"member": "Zr", "note": "None was found in each method."}, {"member": "Nb", "note": "None was found in each method."}, {"member": "Mo", "r²SCAN+rVV10": 2.63, "HSE06": 2.7, "DD-RSH-CAM": 3.14}, {"member": "Ru", "r²SCAN+rVV10": 2.31, "HSE06": 2.28, "DD-RSH-CAM": 2.82}, {"member": "Rh", "r²SCAN+rVV10": 2.25, "HSE06": 2.17, "DD-RSH-CAM": 2.64}, {"member": "Pd", "r²SCAN+rVV10": 1.69, "HSE06": 1.55, "DD-RSH-CAM": 1.91}, {"member": "Ag", "note": "It rests on a trapped carrier's orbital in r²SCAN+rVV10.", "r²SCAN+rVV10": 1.08, "HSE06": 0.7, "DD-RSH-CAM": 0.98}, {"member": "Cd", "note": "None was found in r²SCAN+rVV10 and HSE06. None is counted, though there may be one, in DD-RSH-CAM."}, {"member": "In", "note": "None is counted, though there may be one, in r²SCAN+rVV10 and HSE06.", "DD-RSH-CAM": 3.46}, {"member": "Sn", "note": "None was found in each method."}, {"member": "Sb", "r²SCAN+rVV10": 2.57, "HSE06": 2.53, "DD-RSH-CAM": 2.99}, {"member": "Ba", "note": "None is counted, though there may be one, in r²SCAN+rVV10. It isn't settled in HSE06 and DD-RSH-CAM."}, {"member": "La", "note": "None is counted, though there may be one, in r²SCAN+rVV10. It isn't settled in HSE06 and DD-RSH-CAM."}, {"member": "Ce", "note": "None is counted, though there may be one, in each method."}, {"member": "Gd", "note": "It is (+1/−1) in DD-RSH-CAM. None was found in r²SCAN+rVV10 and HSE06. Its 4f electrons are held in the core.", "DD-RSH-CAM": 3.6}, {"member": "Er", "note": "It is (+1/−1) in DD-RSH-CAM. None was found in r²SCAN+rVV10 and HSE06. Its 4f electrons are held in the core.", "DD-RSH-CAM": 3.6}, {"member": "Hf", "note": "None was found in r²SCAN+rVV10 and HSE06.", "DD-RSH-CAM": 3.58}, {"member": "Ta", "note": "None was found in HSE06.", "r²SCAN+rVV10": 2.85, "DD-RSH-CAM": 3.67}, {"member": "W", "r²SCAN+rVV10": 2.7, "HSE06": 2.79, "DD-RSH-CAM": 3.25}, {"member": "Re", "note": "None was found in HSE06 and DD-RSH-CAM. It isn't settled in r²SCAN+rVV10."}, {"member": "Ir", "r²SCAN+rVV10": 2.39, "HSE06": 2.41, "DD-RSH-CAM": 2.94}, {"member": "Pt", "r²SCAN+rVV10": 1.79, "HSE06": 1.79, "DD-RSH-CAM": 2.25}, {"member": "Au", "r²SCAN+rVV10": 1.12, "HSE06": 1.03, "DD-RSH-CAM": 1.33}, {"member": "Pb", "note": "None is counted, though there may be one, in each method."}, {"member": "Bi", "note": "It isn't settled in r²SCAN+rVV10.", "HSE06": 2.65, "DD-RSH-CAM": 3.11}], "agreement": {"margin": 0.05, "all methods": {"on_each_member's_sign": {"agree": 23, "disagree": 0}, "on_each_pair's_order": {"agree": 210, "disagree": 4, "too_close_to_tell": 20}}, "r²SCAN+rVV10 against DD-RSH-CAM": {"on_each_member's_sign": {"agree": 19, "disagree": 0}, "on_each_pair's_order": {"agree": 157, "disagree": 3, "too_close_to_tell": 11}, "mean_difference": -0.397, "mean_absolute_difference_as_percent_of_the_mean_size": 17.4, "mean_absolute_difference_in_changes_between_members_as_percent_of_their_mean_size": 27.4}, "HSE06 against DD-RSH-CAM": {"on_each_member's_sign": {"agree": 16, "disagree": 0}, "on_each_pair's_order": {"agree": 110, "disagree": 2, "too_close_to_tell": 8}, "mean_difference": -0.456, "mean_absolute_difference_as_percent_of_the_mean_size": 18.4, "mean_absolute_difference_in_changes_between_members_as_percent_of_their_mean_size": 13.4}}}, {"quantity": "formation energy from the elements at 0 K, with the Fermi level in mid-gap, in eV", "methods_and_checks": ["The guest comes from its element at 0 K, and any atom that it replaces returns to its own, so no compound limits their chemical potentials. The Fermi level is in the middle of HSE06's gap, and each method has its own lowest charge there. The elements have r²SCAN's structures and magnetic orders in each method, but for weak moments and moves worth under 0.05 eV, and any change that r²SCAN found in a larger supercell is added in each. Unless it's noted otherwise, the r²SCAN and rev-vdW-DF2 values are VASP's, shifted by our DFT code's difference from it on single points in r²SCAN. The HSE06 value comes from the same code and supercells as its levels, with no dispersion forces. The rev-vdW-DF2 value comes from single points in VASP on r²SCAN's structures and spins, at each charge within 0.5 eV of the lowest in r²SCAN. HSE06's and rev-vdW-DF2's formation energies haven't been checked against measurements."], "members": [{"member": "Li", "r²SCAN+rVV10": -0.35, "HSE06": -0.13, "rev-vdW-DF2": -0.34}, {"member": "Be", "r²SCAN+rVV10": 0.03, "HSE06": 0.08, "rev-vdW-DF2": -0.14}, {"member": "B", "r²SCAN+rVV10": 2.58, "HSE06": 2.52, "rev-vdW-DF2": 2.17}, {"member": "C", "note": "The charge in mid-gap is 0 in r²SCAN+rVV10, +1 in HSE06, 0 in rev-vdW-DF2.", "r²SCAN+rVV10": 6.75, "HSE06": 6.84, "rev-vdW-DF2": 6.1}, {"member": "Na", "r²SCAN+rVV10": 0.18, "HSE06": 0.53, "rev-vdW-DF2": 0.4}, {"member": "Al", "r²SCAN+rVV10": -0.53, "HSE06": -0.46, "rev-vdW-DF2": -0.56}, {"member": "Si", "r²SCAN+rVV10": 2.1, "HSE06": 2.09, "rev-vdW-DF2": 1.88}, {"member": "P", "r²SCAN+rVV10": 3.5, "HSE06": 3.7, "rev-vdW-DF2": 2.97}, {"member": "K", "r²SCAN+rVV10": 0.81, "HSE06": 1.27, "rev-vdW-DF2": 1.02}, {"member": "Ca", "r²SCAN+rVV10": -1.98, "HSE06": -1.63, "rev-vdW-DF2": -1.72}, {"member": "Sc", "note": "HSE06's value rests on elemental Sc, and a hybrid is poorly suited to a metal with partly filled d bands.", "r²SCAN+rVV10": -1.97, "HSE06": -1.85, "rev-vdW-DF2": -1.72}, {"member": "Ti", "note": "HSE06's value rests on elemental Ti, and a hybrid is poorly suited to a metal with partly filled d bands.", "r²SCAN+rVV10": -0.27, "HSE06": -0.45, "rev-vdW-DF2": 0.0}, {"member": "V", "note": "HSE06's value rests on elemental V, and a hybrid is poorly suited to a metal with partly filled d bands.", "r²SCAN+rVV10": 0.5, "HSE06": -0.09, "rev-vdW-DF2": 1.03}, {"member": "Cr", "note": "HSE06's value rests on elemental Cr, and a hybrid is poorly suited to a magnetic metal.", "r²SCAN+rVV10": 1.15, "HSE06": 0.71, "rev-vdW-DF2": 1.69}, {"member": "Mn", "note": "HSE06's value rests on elemental Mn, and a hybrid is poorly suited to a magnetic metal. It has no larger supercell.", "r²SCAN+rVV10": -0.28, "HSE06": -0.87, "rev-vdW-DF2": 0.51}, {"member": "Fe", "note": "HSE06's value rests on elemental Fe, and a hybrid is poorly suited to a magnetic metal.", "r²SCAN+rVV10": 1.21, "HSE06": 0.38, "rev-vdW-DF2": 1.57}, {"member": "Co", "note": "HSE06's value rests on elemental Co, and a hybrid is poorly suited to a magnetic metal.", "r²SCAN+rVV10": 1.2, "HSE06": 0.22, "rev-vdW-DF2": 1.74}, {"member": "Ni", "note": "HSE06's value rests on elemental Ni, and a hybrid is poorly suited to a magnetic metal.", "r²SCAN+rVV10": 1.53, "HSE06": 0.82, "rev-vdW-DF2": 1.89}, {"member": "Cu", "r²SCAN+rVV10": 1.74, "HSE06": 1.54, "rev-vdW-DF2": 1.57}, {"member": "Ga", "r²SCAN+rVV10": 0.3, "HSE06": 0.32, "rev-vdW-DF2": 0.27}, {"member": "Ge", "note": "The charge in mid-gap is 0 in r²SCAN+rVV10, +1 in HSE06, 0 in rev-vdW-DF2.", "r²SCAN+rVV10": 2.22, "HSE06": 2.36, "rev-vdW-DF2": 1.79}, {"member": "As", "r²SCAN+rVV10": 2.81, "HSE06": 3.02, "rev-vdW-DF2": 2.35}, {"member": "Sr", "r²SCAN+rVV10": -1.72, "HSE06": -1.34, "rev-vdW-DF2": -1.4}, {"member": "Y", "note": "HSE06's value rests on elemental Y, and a hybrid is poorly suited to a metal with partly filled d bands.", "r²SCAN+rVV10": -2.22, "HSE06": -2.02, "rev-vdW-DF2": -1.85}, {"member": "Zr", "note": "HSE06's value rests on elemental Zr, and a hybrid is poorly suited to a metal with partly filled d bands.", "r²SCAN+rVV10": -0.21, "HSE06": -0.04, "rev-vdW-DF2": -0.02}, {"member": "Nb", "note": "HSE06's value rests on elemental Nb, and a hybrid is poorly suited to a metal with partly filled d bands.", "r²SCAN+rVV10": 1.5, "HSE06": 1.46, "rev-vdW-DF2": 1.96}, {"member": "Mo", "note": "HSE06's value rests on elemental Mo, and a hybrid is poorly suited to a metal with partly filled d bands.", "r²SCAN+rVV10": 3.03, "HSE06": 2.94, "rev-vdW-DF2": 3.44}, {"member": "Ru", "note": "The charge in mid-gap is 0 in r²SCAN+rVV10, 0 in HSE06, +1 in rev-vdW-DF2. HSE06's value rests on elemental Ru, and a hybrid is poorly suited to a metal with partly filled d bands.", "r²SCAN+rVV10": 3.37, "HSE06": 2.8, "rev-vdW-DF2": 3.77}, {"member": "Rh", "note": "HSE06's value rests on elemental Rh, and a hybrid is poorly suited to a metal with partly filled d bands.", "r²SCAN+rVV10": 2.62, "HSE06": 2.08, "rev-vdW-DF2": 2.89}, {"member": "Pd", "note": "HSE06's value rests on elemental Pd, and a hybrid is poorly suited to a metal with partly filled d bands.", "r²SCAN+rVV10": 2.59, "HSE06": 2.33, "rev-vdW-DF2": 2.55}, {"member": "Ag", "r²SCAN+rVV10": 1.82, "HSE06": 1.82, "rev-vdW-DF2": 1.8}, {"member": "Cd", "r²SCAN+rVV10": 0.17, "HSE06": 0.32, "rev-vdW-DF2": 0.3}, {"member": "In", "r²SCAN+rVV10": 0.25, "HSE06": 0.44, "rev-vdW-DF2": 0.46}, {"member": "Sn", "r²SCAN+rVV10": 1.81, "HSE06": 2.06, "rev-vdW-DF2": 1.63}, {"member": "Sb", "r²SCAN+rVV10": 2.51, "HSE06": 2.76, "rev-vdW-DF2": 2.24}, {"member": "Ba", "r²SCAN+rVV10": -1.44, "rev-vdW-DF2": -1.08}, {"member": "La", "note": "HSE06's value rests on elemental La, and a hybrid is poorly suited to a metal with partly filled d bands.", "r²SCAN+rVV10": -2.08, "HSE06": -1.87, "rev-vdW-DF2": -1.62}, {"member": "Ce", "r²SCAN+rVV10": -1.81, "rev-vdW-DF2": -1.04}, {"member": "Gd", "note": "The 4f electrons of Gd are held in the core, in the metal too, which may move all these values alike by some tenths of an eV. Its 4f electrons are held in the core.", "r²SCAN+rVV10": -2.13, "HSE06": -1.93, "rev-vdW-DF2": -1.69}, {"member": "Er", "note": "The 4f electrons of Er are held in the core, in the metal too, which may move all these values alike by some tenths of an eV. Its 4f electrons are held in the core.", "r²SCAN+rVV10": -2.15, "HSE06": -1.95, "rev-vdW-DF2": -1.74}, {"member": "Hf", "note": "HSE06's value rests on elemental Hf, and a hybrid is poorly suited to a metal with partly filled d bands.", "r²SCAN+rVV10": -0.12, "HSE06": 0.01, "rev-vdW-DF2": 0.07}, {"member": "Ta", "note": "The charge in mid-gap is +1 in r²SCAN+rVV10, +1 in HSE06, +2 in rev-vdW-DF2. HSE06's value rests on elemental Ta, and a hybrid is poorly suited to a metal with partly filled d bands.", "r²SCAN+rVV10": 2.27, "HSE06": 2.27, "rev-vdW-DF2": 2.63}, {"member": "W", "note": "The charge in mid-gap is +1 in r²SCAN+rVV10, +1 in HSE06, +2 in rev-vdW-DF2. HSE06's value rests on elemental W, and a hybrid is poorly suited to a metal with partly filled d bands.", "r²SCAN+rVV10": 4.22, "HSE06": 4.19, "rev-vdW-DF2": 4.33}, {"member": "Re", "note": "The charge in mid-gap is +1 in r²SCAN+rVV10, 0 in HSE06, +1 in rev-vdW-DF2. HSE06's value rests on elemental Re, and a hybrid is poorly suited to a metal with partly filled d bands.", "r²SCAN+rVV10": 4.75, "HSE06": 4.47, "rev-vdW-DF2": 4.75}, {"member": "Ir", "note": "HSE06's value rests on elemental Ir, and a hybrid is poorly suited to a metal with partly filled d bands.", "r²SCAN+rVV10": 3.82, "HSE06": 3.45, "rev-vdW-DF2": 4.0}, {"member": "Pt", "note": "HSE06's value rests on elemental Pt, and a hybrid is poorly suited to a metal with partly filled d bands.", "r²SCAN+rVV10": 3.06, "HSE06": 2.8, "rev-vdW-DF2": 3.02}, {"member": "Au", "r²SCAN+rVV10": 2.43, "HSE06": 2.38, "rev-vdW-DF2": 2.31}, {"member": "Pb", "r²SCAN+rVV10": 1.41, "HSE06": 1.73, "rev-vdW-DF2": 1.47}, {"member": "Bi", "r²SCAN+rVV10": 1.94, "HSE06": 2.23, "rev-vdW-DF2": 1.82}], "agreement": {"margin": 0.1, "all methods": {"on_each_member's_sign": {"agree": 43, "disagree": 1, "too_close_to_tell": 5}, "on_each_pair's_order": {"agree": 1032, "disagree": 66, "too_close_to_tell": 78}}, "rev-vdW-DF2 against r²SCAN+rVV10": {"on_each_member's_sign": {"agree": 44, "disagree": 1, "too_close_to_tell": 4}, "on_each_pair's_order": {"agree": 1078, "disagree": 30, "too_close_to_tell": 68}, "mean_difference": 0.134, "mean_absolute_difference_as_percent_of_the_mean_size": 15.7, "mean_absolute_difference_in_changes_between_members_as_percent_of_their_mean_size": 16.0}, "HSE06 against r²SCAN+rVV10": {"on_each_member's_sign": {"agree": 43, "disagree": 0, "too_close_to_tell": 4}, "on_each_pair's_order": {"agree": 992, "disagree": 26, "too_close_to_tell": 63}, "mean_difference": -0.0396, "mean_absolute_difference_as_percent_of_the_mean_size": 13.9, "mean_absolute_difference_in_changes_between_members_as_percent_of_their_mean_size": 16.5}}}, {"quantity": "its charge with the Fermi level in mid-gap", "methods_and_checks": ["Each member is one guest atom in a supercell at one k-point, corrected for the cell's size, and usually by a larger cell in r²SCAN, which in narrow gaps has four. With VASP its structures were searched for in PBEsol and relaxed in r²SCAN, with rVV10 where that is named. The hybrids HSE06 and DD-RSH-CAM, in our DFT code, start mainly from those and from each other's, and r²SCAN's levels are set against HSE06's band edges, so the three aren't independent. Spin–orbit coupling is left out. Where an element has several sites, members may be on different ones. A value that isn't settled is left out, and the members' own records have further doubts. On 104 measured levels r²SCAN was 14% of the gap off on average, which passed our mark. It missed on 3d metals on a site and in Ge. On 105 measured levels HSE06 was 13% of the gap off on average, which passed our mark. It missed on 3d metals on a site, on interstitials and in Ge. On 98 measured levels DD-RSH-CAM was 16% of the gap off on average, which passed our mark. It missed on 3d metals on a site, on interstitials, in Ge, on single acceptors, on interstitial hydrogen and on 3d metals. The tests of the method as it's run here weren't blind: the calculation, and our rules for which values count, were refined after results on those cases had been seen, though nothing was fitted to them. In earlier blind tests against measurement, all three passed our mark on hydrogen and missed it on single donors, and r²SCAN passed it on 3d metals and missed it on single acceptors. In the tallies, a charge of 0 or two equal charges count as too close to tell."], "members": [{"member": "Li", "r²SCAN+rVV10": -1.0, "HSE06": -1.0, "DD-RSH-CAM": -1.0}, {"member": "Be", "r²SCAN+rVV10": 0.0, "HSE06": 0.0, "DD-RSH-CAM": 0.0}, {"member": "B", "r²SCAN+rVV10": 1.0, "HSE06": 1.0, "DD-RSH-CAM": 1.0}, {"member": "C", "r²SCAN+rVV10": 0.0, "HSE06": 1.0, "DD-RSH-CAM": 1.0}, {"member": "Na", "r²SCAN+rVV10": -1.0, "HSE06": -1.0, "DD-RSH-CAM": -1.0}, {"member": "Al", "r²SCAN+rVV10": 1.0, "HSE06": 1.0, "DD-RSH-CAM": 1.0}, {"member": "Si", "r²SCAN+rVV10": 2.0, "HSE06": 2.0, "DD-RSH-CAM": 2.0}, {"member": "P", "r²SCAN+rVV10": 1.0, "HSE06": 1.0, "DD-RSH-CAM": 1.0}, {"member": "K", "r²SCAN+rVV10": -1.0, "HSE06": -1.0, "DD-RSH-CAM": -1.0}, {"member": "Ca", "r²SCAN+rVV10": 0.0, "HSE06": 0.0, "DD-RSH-CAM": 0.0}, {"member": "Sc", "r²SCAN+rVV10": 1.0, "HSE06": 1.0, "DD-RSH-CAM": 1.0}, {"member": "Ti", "r²SCAN+rVV10": 1.0, "HSE06": 1.0, "DD-RSH-CAM": 1.0}, {"member": "V", "r²SCAN+rVV10": 1.0, "HSE06": 1.0, "DD-RSH-CAM": 0.0}, {"member": "Cr", "r²SCAN+rVV10": 0.0, "HSE06": 0.0, "DD-RSH-CAM": 0.0}, {"member": "Mn", "note": "It has no larger supercell.", "r²SCAN+rVV10": 0.0, "HSE06": 0.0}, {"member": "Fe", "r²SCAN+rVV10": 0.0, "HSE06": 0.0, "DD-RSH-CAM": 0.0}, {"member": "Co", "r²SCAN+rVV10": 0.0, "HSE06": 0.0, "DD-RSH-CAM": 0.0}, {"member": "Ni", "r²SCAN+rVV10": 0.0, "HSE06": 0.0, "DD-RSH-CAM": 0.0}, {"member": "Cu", "r²SCAN+rVV10": -1.0, "HSE06": -1.0}, {"member": "Ga", "r²SCAN+rVV10": 1.0, "HSE06": 1.0, "DD-RSH-CAM": 1.0}, {"member": "Ge", "r²SCAN+rVV10": 0.0, "HSE06": 1.0, "DD-RSH-CAM": 1.0}, {"member": "As", "r²SCAN+rVV10": 1.0, "HSE06": 1.0, "DD-RSH-CAM": 1.0}, {"member": "Sr", "r²SCAN+rVV10": 0.0, "HSE06": 0.0, "DD-RSH-CAM": 0.0}, {"member": "Y", "r²SCAN+rVV10": 1.0, "HSE06": 1.0, "DD-RSH-CAM": 1.0}, {"member": "Zr", "r²SCAN+rVV10": 2.0, "HSE06": 2.0, "DD-RSH-CAM": 2.0}, {"member": "Nb", "r²SCAN+rVV10": 1.0, "HSE06": 1.0, "DD-RSH-CAM": 1.0}, {"member": "Mo", "r²SCAN+rVV10": 1.0, "HSE06": 1.0, "DD-RSH-CAM": 1.0}, {"member": "Ru", "r²SCAN+rVV10": 0.0, "HSE06": 0.0, "DD-RSH-CAM": 0.0}, {"member": "Rh", "r²SCAN+rVV10": 0.0, "HSE06": 0.0, "DD-RSH-CAM": 0.0}, {"member": "Pd", "r²SCAN+rVV10": 0.0, "HSE06": 0.0, "DD-RSH-CAM": 0.0}, {"member": "Ag", "r²SCAN+rVV10": -1.0, "HSE06": -1.0, "DD-RSH-CAM": -1.0}, {"member": "Cd", "r²SCAN+rVV10": 0.0, "HSE06": 0.0, "DD-RSH-CAM": 0.0}, {"member": "In", "r²SCAN+rVV10": 1.0, "HSE06": 1.0, "DD-RSH-CAM": 1.0}, {"member": "Sn", "r²SCAN+rVV10": 1.0, "HSE06": 1.0, "DD-RSH-CAM": 1.0}, {"member": "Sb", "r²SCAN+rVV10": 1.0, "HSE06": 1.0, "DD-RSH-CAM": 1.0}, {"member": "Ba", "r²SCAN+rVV10": 0.0, "DD-RSH-CAM": 0.0}, {"member": "La", "r²SCAN+rVV10": 1.0, "HSE06": 1.0, "DD-RSH-CAM": 1.0}, {"member": "Ce", "r²SCAN+rVV10": 1.0, "DD-RSH-CAM": 1.0}, {"member": "Gd", "note": "Its 4f electrons are held in the core.", "r²SCAN+rVV10": 1.0, "HSE06": 1.0, "DD-RSH-CAM": 1.0}, {"member": "Er", "note": "Its 4f electrons are held in the core.", "r²SCAN+rVV10": 1.0, "HSE06": 1.0, "DD-RSH-CAM": 1.0}, {"member": "Hf", "r²SCAN+rVV10": 2.0, "HSE06": 2.0, "DD-RSH-CAM": 2.0}, {"member": "Ta", "r²SCAN+rVV10": 1.0, "HSE06": 1.0, "DD-RSH-CAM": 1.0}, {"member": "W", "r²SCAN+rVV10": 1.0, "HSE06": 1.0, "DD-RSH-CAM": 1.0}, {"member": "Re", "r²SCAN+rVV10": 1.0, "HSE06": 0.0, "DD-RSH-CAM": 0.0}, {"member": "Ir", "r²SCAN+rVV10": 0.0, "HSE06": 0.0, "DD-RSH-CAM": 0.0}, {"member": "Pt", "r²SCAN+rVV10": 0.0, "HSE06": 0.0, "DD-RSH-CAM": 0.0}, {"member": "Au", "r²SCAN+rVV10": -1.0, "HSE06": -1.0, "DD-RSH-CAM": -1.0}, {"member": "Pb", "r²SCAN+rVV10": 0.0, "HSE06": 0.0, "DD-RSH-CAM": 0.0}, {"member": "Bi", "r²SCAN+rVV10": 1.0, "HSE06": 1.0, "DD-RSH-CAM": 1.0}], "agreement": {"all methods": {"on_each_member's_sign": {"agree": 29, "disagree": 0, "too_close_to_tell": 20}, "on_each_pair's_order": {"agree": 696, "disagree": 4, "too_close_to_tell": 472}}, "HSE06 against r²SCAN+rVV10": {"on_each_member's_sign": {"agree": 29, "disagree": 0, "too_close_to_tell": 18}, "on_each_pair's_order": {"agree": 660, "disagree": 2, "too_close_to_tell": 419}, "mean_difference": 0.0213, "mean_absolute_difference_as_percent_of_the_mean_size": 9.1, "mean_absolute_difference_in_changes_between_members_as_percent_of_their_mean_size": 14.6}, "DD-RSH-CAM against r²SCAN+rVV10": {"on_each_member's_sign": {"agree": 28, "disagree": 0, "too_close_to_tell": 19}, "on_each_pair's_order": {"agree": 627, "disagree": 4, "too_close_to_tell": 450}, "mean_difference": 0.0, "mean_absolute_difference_as_percent_of_the_mean_size": 12.1, "mean_absolute_difference_in_changes_between_members_as_percent_of_their_mean_size": 20.2}}}, {"quantity": "the distance from the guest to its nearest atom at that charge, in Å", "methods_and_checks": ["It is VASP's, in the first supercell, after a search in PBEsol, and wasn't checked against measurement. Each functional relaxes from the last one's structure, and stops once it's predicted to gain under 8 meV more (16 in r²SCAN, after its first step), so distances may be a few hundredths of an Å off its own minimum, or still the last one's."], "members": [{"member": "Li", "r²SCAN+rVV10": 2.5}, {"member": "Be", "r²SCAN+rVV10": 2.29}, {"member": "B", "r²SCAN+rVV10": 2.13}, {"member": "C", "r²SCAN+rVV10": 2.24}, {"member": "Na", "r²SCAN+rVV10": 2.71}, {"member": "Al", "r²SCAN+rVV10": 2.4}, {"member": "Si", "r²SCAN+rVV10": 2.3}, {"member": "P", "r²SCAN+rVV10": 2.43}, {"member": "K", "r²SCAN+rVV10": 2.96}, {"member": "Ca", "r²SCAN+rVV10": 2.76}, {"member": "Sc", "r²SCAN+rVV10": 2.56}, {"member": "Ti", "r²SCAN+rVV10": 2.47}, {"member": "V", "r²SCAN+rVV10": 2.46}, {"member": "Cr", "r²SCAN+rVV10": 2.51}, {"member": "Mn", "note": "It has no larger supercell.", "r²SCAN+rVV10": 2.53}, {"member": "Fe", "r²SCAN+rVV10": 2.47}, {"member": "Co", "r²SCAN+rVV10": 2.44}, {"member": "Ni", "r²SCAN+rVV10": 2.41}, {"member": "Cu", "r²SCAN+rVV10": 2.42}, {"member": "Ga", "r²SCAN+rVV10": 2.42}, {"member": "Ge", "r²SCAN+rVV10": 2.68}, {"member": "As", "r²SCAN+rVV10": 2.59}, {"member": "Sr", "r²SCAN+rVV10": 2.89}, {"member": "Y", "r²SCAN+rVV10": 2.7}, {"member": "Zr", "r²SCAN+rVV10": 2.55}, {"member": "Nb", "r²SCAN+rVV10": 2.57}, {"member": "Mo", "r²SCAN+rVV10": 2.53}, {"member": "Ru", "r²SCAN+rVV10": 2.56}, {"member": "Rh", "r²SCAN+rVV10": 2.52}, {"member": "Pd", "r²SCAN+rVV10": 2.51}, {"member": "Ag", "r²SCAN+rVV10": 2.63}, {"member": "Cd", "r²SCAN+rVV10": 2.63}, {"member": "In", "r²SCAN+rVV10": 2.57}, {"member": "Sn", "r²SCAN+rVV10": 2.7}, {"member": "Sb", "r²SCAN+rVV10": 2.75}, {"member": "Ba", "r²SCAN+rVV10": 3.02}, {"member": "La", "r²SCAN+rVV10": 2.84}, {"member": "Ce", "r²SCAN+rVV10": 2.82}, {"member": "Gd", "note": "Its 4f electrons are held in the core.", "r²SCAN+rVV10": 2.72}, {"member": "Er", "note": "Its 4f electrons are held in the core.", "r²SCAN+rVV10": 2.68}, {"member": "Hf", "r²SCAN+rVV10": 2.52}, {"member": "Ta", "r²SCAN+rVV10": 2.55}, {"member": "W", "r²SCAN+rVV10": 2.51}, {"member": "Re", "r²SCAN+rVV10": 2.43}, {"member": "Ir", "r²SCAN+rVV10": 2.51}, {"member": "Pt", "r²SCAN+rVV10": 2.48}, {"member": "Au", "r²SCAN+rVV10": 2.52}, {"member": "Pb", "r²SCAN+rVV10": 2.87}, {"member": "Bi", "r²SCAN+rVV10": 2.8}]}]}